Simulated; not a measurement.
{"material": "Fm-3m Pd(111) on Pna2₁ BeSiN₂(100)", "family": "metals on semiconductors and insulators", "design": {"substrate": "BeSiN2", "film": "Pd", "fit": 1}, "method": "One abrupt interface between two stoichiometric slabs in vacuum, at 0 K, with the film strained to the substrate. Indices are on the axes of each space group's standard setting. Each crystal was relaxed beforehand in r²SCAN+rVV10 in VASP. The learned potential PET-MAD ranked its faces and endings, and with D3 chose the arrangement, and but for magnetic metals and some other magnets set the film's thinning and inner displacements and each slab's far face, which DFT holds as they are. r²SCAN+rVV10 in our DFT code (PAW, 480 eV, dipole correction) relaxed up to 6 Å on each side of the interface, and the same atoms of each slab alone, for up to three pairs of endings. The values are those of the pair with the highest work of separation less the cost of its two cuts, which is the potential's less what the bare slabs gain in DFT. Band edges are those of the unstrained bulk crystals in HSE06, plus any spin–orbit shift from r²SCAN in VASP, lined up by the atoms' potentials in each slab's middle, and followed to the interface along any field there.", "check_against_measurements": {"summary": "The barriers were compared with published measurements on 249 pairs, whatever face was measured and with a pair's two barriers related by its measured gap, and were 0.45 eV off for electrons and 0.53 for holes (root mean square), with the largest misses on wide gaps. Their differences between two substrates under one metal beat predicting none, though for electrons only narrowly without the gaps of over 5 eV, but those between two metals on one substrate didn't: they were 0.44 eV off against 0.38, though 70% of those measured at 0.2 eV or more had the right sign. The works were compared with those of 62 pairs, mostly from liquid drops on ceramics or glass and then raised by 28% (the median by which the solid metals' calculated surface energies exceed their liquids' measured surface tensions), and were 0.76 J/m² too high on average, most of all on nitrides, SiC and diamond, and their differences were worse than predicting none (1.04 against 0.54 J/m²). The dipole is unchecked. Where two metals' barriers were calculated to differ by 0.65 eV or more, the measured difference was typically a third of that, so a ranking of metals is the calculation's, and may not hold in real contacts. The 25 electron barriers that were calculated at 0.6 eV or less, with 1.5 eV or more for holes, were 0.5 eV too low on average. About a fifth of the library was added after this comparison: most of its magnets, ordered alloys and semimetals, every crystal of over 24 atoms, and those with Pr, Nd or a noble gas. Eleven electron barriers with those metals, seven of them Cr's, were then 0.77 eV off, or 0.43 without Cr on BN, which was 2.2 eV too low. Three more were stopped unfinished.", "properties": {"electron barrier": {"bar": "missed, with an error in a change of substrate of 0.63 eV, against a bar of 0.40 and 1.31 for predicting no change", "least_change_taken_as_resolved": "0.65 eV"}, "hole barrier": {"bar": "missed, with an error in a change of substrate of 0.80 eV, against a bar of 0.40 and 1.71 for predicting no change", "least_change_taken_as_resolved": "0.8 eV"}}, "failed": {"a barrier's change between two metals on one substrate": "an error of 0.44 eV, against a bar of 0.40 and 0.38 for predicting no change", "work of separation": "an error in a change of 1.04 J/m², against a bar of 0.45 and 0.54 for predicting no change"}}, "known_limit": "Against measurements of liquid metals on crystals with a gap, this method's works of separation did worse than predicting no change. They are those of ideal, clean faces, and can be many times the measured ones, above all on diamond, SiC and nitrides.", "warnings": ["Nothing tests how far the two crystals would react in time, or whether this interface could be grown. Other faces, endings or oxygen contents can give very different values."], "caution": "Some of these results are doubtful; see the notes after them.", "substrate": {"formula": "BeSiN2", "space_group": "Pna2_1", "lattice_lengths_A": [4.969, 5.739, 4.672], "face": "(100)", "cells_in_the_ending": 1, "outer_planes_before_relaxing": "BeSiN₂, BeSiN₂ at 0.8 Å, BeSiN₂ at 2.5 Å", "on_the_relaxed_bare_face": "each element's outermost atom lies at a depth of 0.0 Å for N, 0.2 Å for Be and 0.2 Å for Si", "hse06_gap_eV": 6.5, "r2scan_rvv10_gap_without_spin_orbit_coupling_eV": 5.76, "spin_orbit_coupling_included": false, "bare_ionisation_energy_eV": 7.56, "bare_electron_affinity_eV": 1.06}, "film": {"formula": "Pd", "space_group": "Fm-3m", "lattice_lengths_A": [3.897, 3.897, 3.897], "face": "(111)", "cells_in_the_ending": 1, "outer_planes_before_relaxing": "Pd, Pd at 2.3 Å", "note": "The lattice lengths are the unstrained crystal's, and the bare levels the strained film's.", "bare_work_function_eV": 5.31}, "fit": "4 cells of Pd(111) on 1 of BeSiN₂(100), with [1-21] along [001], in 26.8 Å² and 80 atoms; the film is strained by +4.1% and −2.1% in the plane and −0.7% along its normal", "values": {"electron_barrier_eV": 4.07, "hole_barrier_eV": 2.43, "work_of_separation_J_per_m2": 3.01, "shortest_distance_across_A": 2.06, "interface_dipole_eV": 0.18}, "standard_errors": {}, "definitions": {"electron_barrier_eV": "The substrate's conduction edge less the Fermi level.", "hole_barrier_eV": "The Fermi level less the substrate's valence edge.", "work_of_separation_J_per_m2": "The energy to part the interface into two relaxed slabs, with the film still strained.", "shortest_distance_across_A": "The shortest distance between an atom of the substrate and one of the film.", "interface_dipole_eV": "How far joining raises the film's levels against the substrate's, from where a common vacuum level puts them."}, "search": ["the learned potential PET-MAD, with D3's dispersion, relaxed 32 placings, and has a work of separation of 3.18 J/m² for this one", "BeSiN₂ ends, before relaxing and in one cell of its face, in BeSiN₂, BeSiN₂ at 0.8 Å, BeSiN₂ at 2.5 Å"], "other_endings": [], "bonding": "shortest distance across 2.06 Å (Pd–N, the film's atom first); contacts within 1.17 times their covalent radii and 0.7 Å of both atoms' shortest: Pd–N 7.5 per nm² at 2.06–2.11 Å, Pd–Si 11.2 per nm² at 2.41–2.74 Å, Pd–Be 7.5 per nm² at 2.68–2.74 Å", "structure": {"cell_A": [[4.672, 0.0, 0.0], [0.0, 5.739, 0.0], [0.0, 0.0, 43.2]], "symbols": "N Si Be N N Be Si N Si N Be N N Be Si N Si N Be N N Be Si N N Si Be N N Be Si N Si N Be N N Be Si N Si N Be N N Be Si N Si N Be N N Be Si N Pd Pd Pd Pd Pd Pd Pd Pd Pd Pd Pd Pd Pd Pd Pd Pd Pd Pd Pd Pd Pd Pd Pd Pd", "substrate_atoms": 56, "positions_from_the_learned_potential_A": [[0.63, 5.06, 7.22], [2.22, 2.17, 7.45], [2.17, 5.04, 7.44], [0.6, 2.18, 7.24], [2.96, 3.61, 7.88], [0.02, 0.68, 7.86], [0.05, 3.68, 7.92], [2.93, 0.73, 8.01], [2.33, 0.71, 9.7], [0.56, 3.6, 9.65], [2.3, 3.6, 9.76], [0.61, 0.72, 9.73], [2.94, 5.03, 10.47], [0.01, 2.16, 10.47], [0.02, 5.02, 10.49], [2.91, 2.14, 10.49], [2.34, 2.15, 12.14], [0.56, 5.0, 12.14], [2.34, 5.02, 12.15], [0.59, 2.17, 12.17], [2.93, 3.57, 12.95], [0.0, 0.72, 12.97], [0.0, 3.59, 12.98], [2.9, 0.74, 12.98], [0.56, 3.6, 14.62], [2.34, 0.72, 14.62], [2.34, 3.59, 14.64], [0.59, 0.7, 14.65], [2.93, 5.04, 15.44], [0.0, 2.15, 15.46], [0.0, 5.02, 15.47], [2.9, 2.13, 15.47], [2.34, 2.15, 17.11], [0.56, 5.0, 17.11], [2.34, 5.02, 17.12], [0.59, 2.17, 17.14], [2.93, 3.57, 17.92], [0.0, 0.72, 17.94], [0.0, 3.59, 17.95], [2.9, 0.74, 17.95], [2.34, 0.72, 19.59], [0.57, 3.6, 19.59], [2.34, 3.58, 19.6], [0.59, 0.71, 19.62], [2.93, 5.03, 20.38], [4.66, 2.16, 20.39], [4.67, 5.01, 20.41], [2.9, 2.14, 20.43], [2.36, 2.13, 22.1], [0.6, 5.02, 22.05], [2.35, 5.05, 22.09], [0.61, 2.19, 22.13], [2.96, 3.6, 22.78], [4.61, 0.72, 22.7], [0.01, 3.63, 22.96], [2.97, 0.71, 22.81], [4.06, 5.0, 35.98], [0.05, 3.56, 33.75], [0.72, 2.13, 31.55], [3.75, 5.0, 29.34], [4.44, 3.56, 27.14], [2.78, 3.57, 24.89], [4.06, 2.13, 35.98], [0.05, 0.69, 33.75], [0.72, 5.0, 31.55], [3.75, 2.13, 29.34], [4.44, 0.7, 27.13], [2.81, 0.69, 24.86], [1.73, 0.7, 35.98], [2.38, 5.0, 33.75], [3.06, 3.56, 31.55], [1.41, 0.69, 29.34], [2.12, 5.01, 27.12], [0.48, 4.99, 24.89], [1.73, 3.56, 35.98], [2.38, 2.13, 33.75], [3.06, 0.69, 31.55], [1.41, 3.56, 29.34], [2.11, 2.13, 27.12], [0.48, 2.14, 24.89]], "relaxed_positions_A": [[0.63, 5.06, 7.22], [2.22, 2.17, 7.45], [2.17, 5.04, 7.44], [0.6, 2.18, 7.24], [2.96, 3.61, 7.88], [0.02, 0.68, 7.86], [0.05, 3.68, 7.92], [2.93, 0.73, 8.01], [2.33, 0.71, 9.7], [0.56, 3.6, 9.65], [2.3, 3.6, 9.76], [0.61, 0.72, 9.73], [2.94, 5.03, 10.47], [0.01, 2.16, 10.47], [0.02, 5.02, 10.49], [2.91, 2.14, 10.49], [2.34, 2.15, 12.14], [0.56, 5.0, 12.14], [2.34, 5.02, 12.15], [0.59, 2.17, 12.17], [2.93, 3.57, 12.95], [0.0, 0.72, 12.97], [0.0, 3.59, 12.98], [2.9, 0.74, 12.98], [0.56, 3.6, 14.62], [2.34, 0.72, 14.62], [2.34, 3.59, 14.64], [0.59, 0.7, 14.65], [2.93, 5.04, 15.44], [0.0, 2.15, 15.46], [0.0, 5.02, 15.47], [2.9, 2.13, 15.47], [2.34, 2.15, 17.11], [0.56, 5.0, 17.11], [2.34, 5.02, 17.12], [0.59, 2.17, 17.14], [2.93, 3.57, 17.92], [0.0, 0.72, 17.94], [0.0, 3.59, 17.95], [2.9, 0.74, 17.95], [2.34, 0.72, 19.6], [0.57, 3.6, 19.59], [2.34, 3.59, 19.61], [0.59, 0.71, 19.63], [2.93, 5.03, 20.39], [4.66, 2.16, 20.41], [4.68, 5.01, 20.42], [2.9, 2.14, 20.44], [2.35, 2.13, 22.11], [0.6, 5.02, 22.06], [2.35, 5.05, 22.1], [0.61, 2.19, 22.13], [2.96, 3.6, 22.81], [4.61, 0.72, 22.71], [0.02, 3.64, 22.99], [2.97, 0.71, 22.83], [4.08, 5.0, 36.03], [0.07, 3.57, 33.8], [0.74, 2.13, 31.6], [3.76, 5.0, 29.39], [4.44, 3.56, 27.19], [2.74, 3.57, 24.91], [4.08, 2.13, 36.03], [0.07, 0.7, 33.8], [0.74, 5.0, 31.6], [3.76, 2.13, 29.4], [4.44, 0.7, 27.18], [2.77, 0.68, 24.88], [1.74, 0.7, 36.03], [2.4, 5.0, 33.8], [3.08, 3.56, 31.6], [1.42, 0.69, 29.39], [2.11, 5.0, 27.16], [0.43, 4.97, 24.95], [1.74, 3.57, 36.03], [2.4, 2.13, 33.8], [3.08, 0.7, 31.6], [1.43, 3.56, 29.4], [2.11, 2.12, 27.16], [0.43, 2.13, 24.94]], "largest_force_eV_per_A": 0.039}, "notes_on_the_results": {"warnings": ["Alone, the slab of BeSiN₂ has states deep in its gap, as a face that isn't fully reconstructed does. Its bare levels, the dipole and the work may therefore be far from a real surface's, and so may the line-up where the crystals hardly bond."]}, "run_times": ["structure search with the learned potential PET-MAD and D3 (80 atoms): 183 s on 16 vCPUs (Intel Xeon).", "r²SCAN+rVV10 potentials and edges of a bulk crystal in our DFT code (16 atoms): 6 s on 16 vCPUs (AMD EPYC).", "HSE06 band edges of a bulk crystal in our DFT code (16 atoms): 7 s on 16 vCPUs (AMD EPYC).", "r²SCAN+rVV10 relaxation of a slab in our DFT code, 3 runs (24 to 80 atoms): 20 to 223 s each on 16 vCPUs (AMD EPYC).", "r²SCAN+rVV10 single point of a slab in our DFT code, 3 runs (24 to 80 atoms): 26 to 179 s each on 16 vCPUs (AMD EPYC)."]}